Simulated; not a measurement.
{"formula": "Ca3Pt2In2", "space_group": "Pbcm", "property": "orbital make-up of the electronic states", "method": {"name": "r²SCAN, with Löwdin's projections of the states", "program": "our DFT code", "known_error": "In our tests on 61 crystals, our DFT code and VASP agreed within 0.05 eV on a centre and 1 point on a share nine times in ten, but another choice of orbitals often changes a share by 10 to 60% of itself, and typically moves a centre by 0.1 eV, or by 0.3 for an early metal's d and 0.7 for a metal's p."}, "notes": ["Our DFT code projects the states on free atoms' orbitals, made orthogonal by Löwdin's method, and our own script averages over energy, so counts and shares are approximate.", "A shell's centre is the mean energy of the middle 80% of its filled states, over all its element's atoms, and its marks are the means around their 10% and 90% points. Its count includes its share of the bonds, so a formally empty shell has one too.", "Energies are from the Fermi level, and states are counted down to −12 eV, or −17 for In 5s and In 5p. A shell may have gaps between its marks, so its centre is a mean and needn't be a level. Weight in a distant band can pull a mark far out, and the centre too.", "Densities of states are of both spins, and are converged to about 5%, except beside narrow peaks and in dips. Those at the Fermi level are averaged over about 0.1 eV, so beside a steep edge they take in its tail.", "The rest of the states lies in shells that aren't named, such as most elements' outer s, or in no orbital, as between the atoms. Most metals' empty p shells aren't projected on, so their neighbours' counts and shares take in part of that weight.", "The empty d shell of Ca is projected on for the shares, and not for the counts.", "The d shell of Ca is wide enough to take in part of the neighbours' states, so its weight at the Fermi level can be too high.", "These states are calculated without spin–orbit coupling, which would split In 5p and Pt 5d."], "values": {"filled_shells": {"Pt 5d": {"electrons_per_atom": 9.3, "centre_eV": -3.06, "lower_mark_eV": -3.9, "upper_mark_eV": -2.2}, "In 5s": {"electrons_per_atom": 1.5, "centre_eV": -5.58, "lower_mark_eV": -7.4, "upper_mark_eV": -1.5}, "In 5p": {"electrons_per_atom": 2.8, "centre_eV": -2.09, "lower_mark_eV": -4.5, "upper_mark_eV": -0.2}}, "states_at_the_fermi_level_per_eV_per_atom": 0.33, "mean_states_per_eV_per_atom_in_ranges_from_the_fermi_level": {"−1.5 to 0 eV": 0.44, "−0.3 to 0 eV": 0.53, "0 to 0.3 eV": 0.31, "0 to 1.5 eV": 0.56}, "shares_at_the_fermi_level_percent": {"In 5p": 50, "Ca 3d": 25, "Pt 5d": 10, "In 5s": 2, "the rest": 13}, "states_at_the_fermi_level_per_eV_per_atom_of_its_element": {"Ca 3d": 0.2, "Pt 5d": 0.12, "In 5s": 0.022, "In 5p": 0.59}}, "structure": {"cell": {"a": 5.905, "b": 8.1, "c": 14.46}, "sites": [["Ca", "4d", 0.1128, 0.2428, 0.25], ["Ca", "8e", 0.3441, 0.6026, 0.0931], ["Pt", "8e", 0.141, 0.5402, 0.5953], ["In", "4c", 0.1455, 0.25, 0], ["In", "4d", 0.3853, 0.8993, 0.25]], "relaxed_in": "r²SCAN", "starting_structure": "a guess, made by putting other elements into another crystal's structure, and relaxing or resizing it with learned potentials"}, "ground_state": {"method": "r²SCAN", "program": "our DFT code", "energy_above_hull_meV_per_atom": 2, "magnetic_order": "none"}, "notes_on_the_results": {"notes": ["Within 1.5 eV of the Fermi level the density of states, per eV and atom and averaged over about 0.1 eV, is highest (0.77) at +1.35 eV. Within 1.5 eV of the Fermi level it is lowest (0.30) at +0.10 eV."]}, "run_times": {"this_property": ["Our DFT code, r²SCAN single point with density of states, 2 runs (28 atoms, 90 k-points, 440-point k-mesh for the density of states): 81 s to 3.5 min each on 16 vCPUs.", "Of these, the runs added for the analysis of the shells (methods run: r²SCAN) used 56 vCPU-minutes.", "Of these, the runs added for the analysis of the Fermi level (methods run: r²SCAN) used 22 vCPU-minutes.", "A calculation may also rest on runs that weren't added for it."]}}